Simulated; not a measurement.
{"formula": "Rb6CuF12", "space_group": "R-3", "property": "band gap", "method": {"name": "HSE06, without phonons or spin–orbit coupling", "program": "dft", "known_error": "In our tests on 44 magnetic insulators of 3d metals, HSE06 missed the measured gap, mostly an edge of absorption, by 0.7 eV on average, and was usually too wide."}, "notes": ["The least direct gap is taken within one spin.", "Excitations within a partly filled d shell can absorb light far below this gap.", "Coordinates of k are in the reciprocal axes of the conventional cell.", "The remaining notes are on the crystal's structure and ground state.", "r²SCAN can choose the wrong magnetic order, or give one to a crystal that really has none."], "caution": "The crystal's structure or ground state is in some doubt; see the notes after the results.", "values": {"band_gap_eV": 3.02, "gap_type": "indirect, but nearly direct", "valence_top_at": "zone-boundary point k = (0.5, 0, 0.5)", "conduction_bottom_at": "zone-boundary point k = (0, 1, 0.5)", "least_direct_gap_eV": 3.05, "least_direct_gap_at": "zone-boundary point k = (0, 1, 0.5)"}, "structure": {"cell": {"a": 11.247, "c": 10.724}, "sites": [["Rb", "18f", 0.1009, 0.2742, 0.6657], ["Cu", "3a", 0, 0, 0], ["F", "18f", 0.1023, 0.2743, 0.3981], ["F", "18f", 0.0273, 0.1522, 0.8998]], "relaxed_in": "r²SCAN", "starting_structure": "a guess, made by putting other elements into a known structure and scaling its cell"}, "ground_state": {"method": "r²SCAN", "program": "dft", "energy_above_hull_meV_per_atom": 58, "band_gap_eV": 0.85, "magnetic_order": "ferrimagnetic", "kind_of_order_is_decided_in_this_method": false}, "notes_on_the_results": {"notes": ["Both edges belong to the minority spin.", "The remaining notes are on the crystal's structure and ground state.", "The crystal's relaxation moved far from the starting structure.", "The magnetic order is undecided, since the lowest states are too close to rank with confidence."]}, "run_times": {"this_property": ["HSE06 single point with band energies (19 atoms, 3×3×3 k-mesh, bands at 3 k-points, spin-polarised): 1.7 min on 16 vCPUs (Intel Xeon).", "PBEsol+U single point (19 atoms, 2×2×2 k-mesh, spin-polarised): 7 s on 4 vCPUs (Intel Xeon).", "PBEsol+U single point, 5 runs (19 atoms, 2×2×2 k-mesh, spin-polarised): 10 to 25 s each on 16 vCPUs (Intel Xeon), summing to 72 s.", "PBEsol+U search for the lowest filling of the orbitals (19 atoms, 2×2×2 k-mesh, spin-polarised, light settings): 11 s on 4 vCPUs (Intel Xeon).", "HSE06 single point with band energies (19 atoms, 3×3×3 k-mesh, bands at 3 k-points, spin-polarised): 6.2 min on 16 vCPUs (Intel Xeon).", "Together these used 2.4 vCPU-hours."]}}